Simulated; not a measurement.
{"formula": "YNiZn4", "space_group": "P-6m2", "property": "plasma frequency and Fermi velocity", "method": {"name": "r²SCAN", "program": "The DFT code and BoltzTraP2 26.3.1", "known_error": "In our tests on 28 metals, its plasma frequencies missed the measured ones by 13% in the median and were mostly too high, most of all in the magnets Fe and FeSn, at 1.7 and 2.6 times the measured."}, "notes": ["BoltzTraP2 interpolated the bands from 444 irreducible k-points. The sums over the Fermi surface are at 300 K, without spin–orbit coupling. The plasma frequency is Drude's, unscreened. All electrons are taken to have one mean free path λ, which isn't calculated. Correlations that make electrons heavier are left out."], "values": {"plasma_frequency_eV": 4.71, "rms_fermi_velocity_1e5_m_per_s": 5.05, "resistivity_times_mean_free_path_1e-16_ohm_m2": 12.2, "lowest_plasma_frequency_eV": 4.33, "highest_plasma_frequency_eV": 5.39, "resistivity_times_mean_free_path_along_best_axis_1e-16_ohm_m2": 10.0, "resistivity_times_mean_free_path_along_worst_axis_1e-16_ohm_m2": 13.7}, "structure": {"cell": {"a": 5.128, "c": 4.15}, "sites": [["Y", "1a", 0, 0, 0], ["Ni", "1c", "1/3", "2/3", 0], ["Zn", "1e", "2/3", "1/3", 0], ["Zn", "3k", 0.4964, 0.5036, 0.5]], "relaxed_in": "r²SCAN", "starting_structure": "a guess, made by putting other elements into another crystal's structure, and relaxing or resizing it with learned potentials"}, "ground_state": {"method": "r²SCAN", "program": "dft", "energy_above_hull_meV_per_atom": 6, "magnetic_order": "none"}, "notes_on_the_results": {"notes": ["The plasma frequency is 4.33 eV in the ab plane and 5.39 along c, with a root mean square of 4.71. On their own k-mesh, these sums have 0.52 states per eV and atom at the Fermi level.", "The resistivity times λ is 13.7 × 10⁻¹⁶ Ω m² in the ab plane and 10.0 along c, with a harmonic mean of 12.2."]}, "run_times": {"this_property": ["r²SCAN single point with band energies, 4 runs (6 atoms, 640 k-points): from 12 s (bands at 72 k-points) to 37 s (bands at 320 k-points) on 4 vCPUs (AMD EPYC), summing to 99 s.", "r²SCAN single point with band energies (6 atoms, 640 k-points, bands at 444 k-points): 15 s on 16 vCPUs (AMD EPYC).", "BoltzTraP2, band interpolation and Boltzmann transport, 3 runs (6 atoms, 5 bands): from 7 s (72 irreducible k-points) to 8 s (189 irreducible k-points) on 4 vCPUs (AMD EPYC), summing to 22 s.", "Together these used 12 vCPU-minutes."]}}